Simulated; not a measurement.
{"material": "P6/mmm SrPd₅(10-10) on I-4 ZnAl₂Se₄(100)", "family": "metals on semiconductors and insulators", "design": {"substrate": "ZnAl2Se4", "film": "SrPd5", "fit": 1}, "method": "One abrupt interface between two stoichiometric slabs in vacuum, at 0 K, with the film strained to the substrate. Indices are on the axes of each space group's standard setting. Each crystal was relaxed beforehand in r²SCAN+rVV10 in VASP. The learned potential PET-MAD ranked its faces and endings, and with D3 chose the arrangement, and but for magnetic metals and some other magnets set the film's thinning and inner displacements and each slab's far face, which DFT holds as they are. r²SCAN+rVV10 in our DFT code (PAW, 480 eV, dipole correction) relaxed up to 6 Å on each side of the interface, and the same atoms of each slab alone, for up to three pairs of endings. The values are those of the pair with the highest work of separation less the cost of its two cuts, which is the potential's less what the bare slabs gain in DFT. Band edges are those of the unstrained bulk crystals in HSE06, plus any spin–orbit shift from r²SCAN in VASP, lined up by the atoms' potentials in each slab's middle, and followed to the interface along any field there.", "check_against_measurements": {"summary": "The barriers were compared with published measurements on 249 pairs, whatever face was measured and with a pair's two barriers related by its measured gap, and were 0.45 eV off for electrons and 0.53 for holes (root mean square), with the largest misses on wide gaps. Their differences between two substrates under one metal beat predicting none, though for electrons only narrowly without the gaps of over 5 eV, but those between two metals on one substrate didn't: they were 0.44 eV off against 0.38, though 70% of those measured at 0.2 eV or more had the right sign. The works were compared with those of 62 pairs, mostly from liquid drops on ceramics or glass and then raised by 28% (the median by which the solid metals' calculated surface energies exceed their liquids' measured surface tensions), and were 0.76 J/m² too high on average, most of all on nitrides, SiC and diamond, and their differences were worse than predicting none (1.04 against 0.54 J/m²). The dipole is unchecked. Where two metals' barriers were calculated to differ by 0.65 eV or more, the measured difference was typically a third of that, so a ranking of metals is the calculation's, and may not hold in real contacts. The 25 electron barriers that were calculated at 0.6 eV or less, with 1.5 eV or more for holes, were 0.5 eV too low on average. About a fifth of the library was added after this comparison: most of its magnets, ordered alloys and semimetals, every crystal of over 24 atoms, and those with Pr, Nd or a noble gas. Eleven electron barriers with those metals, seven of them Cr's, were then 0.77 eV off, or 0.43 without Cr on BN, which was 2.2 eV too low. Three more were stopped unfinished.", "properties": {"electron barrier": {"bar": "missed, with an error in a change of substrate of 0.63 eV, against a bar of 0.40 and 1.31 for predicting no change", "least_change_taken_as_resolved": "0.65 eV"}, "hole barrier": {"bar": "missed, with an error in a change of substrate of 0.80 eV, against a bar of 0.40 and 1.71 for predicting no change", "least_change_taken_as_resolved": "0.8 eV"}}, "failed": {"a barrier's change between two metals on one substrate": "an error of 0.44 eV, against a bar of 0.40 and 0.38 for predicting no change", "work of separation": "an error in a change of 1.04 J/m², against a bar of 0.45 and 0.54 for predicting no change"}}, "known_limit": "Against measurements of liquid metals on crystals with a gap, this method's works of separation did worse than predicting no change. They are those of ideal, clean faces, and can be many times the measured ones, above all on diamond, SiC and nitrides. Our DFT code often warns that a k-mesh, which is shifted off Γ, lacks the crystal's symmetry. For 107 bulk crystals with that warning, the HSE06 gaps were within 0.1 eV of VASP's. Its effect on the slabs is untested.", "warnings": ["Nothing tests how far the two crystals would react in time, or whether this interface could be grown. Other faces, endings or oxygen contents can give very different values."], "caution": "Some of these results are doubtful; see the notes after them.", "substrate": {"formula": "ZnAl2Se4", "space_group": "I-4", "lattice_lengths_A": [5.543, 5.543, 10.852], "face": "(100)", "cells_in_the_ending": 1, "outer_planes_before_relaxing": "Se₂, ZnAl₂ at 1.5 Å, Se₄ at 2.8 Å (the cut goes through a plane of Se₄, and leaves it partly filled, with Se₂)", "on_the_relaxed_bare_face": "each element's outermost atom lies at a depth of 0.0 Å for Se, 1.3 Å for Al and 1.8 Å for Zn", "hse06_gap_eV": 3.23, "r2scan_rvv10_gap_without_spin_orbit_coupling_eV": 2.89, "spin_orbit_coupling_included": true, "bare_ionisation_energy_eV": 7.28, "bare_electron_affinity_eV": 4.05}, "film": {"formula": "SrPd5", "space_group": "P6/mmm", "lattice_lengths_A": [5.387, 5.387, 4.39], "face": "(10-10)", "cells_in_the_ending": 1, "outer_planes_before_relaxing": "Pd, Pd₂ at 0.8 Å, Pd at 1.6 Å", "on_the_relaxed_bare_face": "each element's outermost atom lies at a depth of 0.0 Å for Pd and 2.9 Å for Sr", "note": "The lattice lengths are the unstrained crystal's, and the bare levels the strained film's.", "bare_work_function_eV": 5.34}, "fit": "5 cells of SrPd₅(10-10) on 2 of ZnAl₂Se₄(100), with [1-210] along [010], in 120.3 Å² and 188 atoms; the film is strained by +2.9% and −1.1% in the plane and −0.5% along its normal", "values": {"electron_barrier_eV": 1.76, "hole_barrier_eV": 1.47, "work_of_separation_J_per_m2": 1.63, "shortest_distance_across_A": 2.35, "interface_dipole_eV": -0.48}, "standard_errors": {}, "definitions": {"electron_barrier_eV": "The substrate's conduction edge less the Fermi level.", "hole_barrier_eV": "The Fermi level less the substrate's valence edge.", "work_of_separation_J_per_m2": "The energy to part the interface into two relaxed slabs, with the film still strained.", "shortest_distance_across_A": "The shortest distance between an atom of the substrate and one of the film.", "interface_dipole_eV": "How far joining raises the film's levels against the substrate's, from where a common vacuum level puts them."}, "search": ["the learned potential PET-MAD, with D3's dispersion, relaxed 32 placings of 2 pairs of endings, and has a work of separation of 1.75 J/m² for this one", "ZnAl₂Se₄ ends, before relaxing and in one cell of its face, in Se₂, ZnAl₂ at 1.5 Å, Se₄ at 2.8 Å (the cut goes through a plane of Se₄, and leaves it partly filled, with Se₂)", "SrPd₅ ends, before relaxing and in one cell of its face, in Pd, Pd₂ at 0.8 Å, Pd at 1.6 Å"], "other_endings": ["in the same DFT with SrPd₅ ending in SrPd, Pd at 1.6 Å, Pd₂ at 2.3 Å, which ranks 0.50 J/m² behind: electron barrier 1.37 eV, hole barrier 1.86 eV, dipole −2.39 eV and work of separation 1.13 J/m², with a bare work function of 3.02 eV for SrPd₅ and Pd–Al nearest across (its joined cell's furthest atom, of Al, moved 0.74 Å)"], "bonding": "shortest distance across 2.35 Å (Pd–Se, the film's atom first); contacts within 1.17 times their covalent radii and 0.7 Å of both atoms' shortest: Pd–Se 18.3 per nm² at 2.35–3.01 Å, Pd–Al 11.6 per nm² at 2.40–2.90 Å, Pd–Zn 5.8 per nm² at 2.44–3.03 Å", "structure": {"cell_A": [[5.543, 0.0, 0.0], [0.0, 21.704, 0.0], [0.0, 0.0, 46.08]], "symbols": "Se Se Zn Al Al Se Se Se Se Zn Al Al Se Se Se Se Zn Al Al Se Se Se Se Zn Al Al Se Se Se Se Zn Al Al Se Se Se Se Zn Al Al Se Se Se Se Zn Al Al Se Se Se Se Zn Al Al Se Se Se Se Zn Al Al Se Se Se Se Zn Al Al Se Se Se Se Zn Al Al Se Se Se Se Zn Al Al Se Se Se Se Zn Al Al Se Se Se Se Zn Al Al Se Se Sr Pd Pd Pd Pd Pd Sr Pd Pd Pd Pd Pd Sr Pd Pd Pd Pd Pd Sr Pd Pd Pd Pd Pd Sr Pd Pd Pd Pd Pd Sr Pd Pd Pd Pd Pd Sr Pd Pd Pd Pd Pd Sr Pd Pd Pd Pd Pd Sr Pd Pd Pd Pd Pd Sr Pd Pd Pd Pd Pd Sr Pd Pd Pd Pd Pd Sr Pd Pd Pd Pd Pd Sr Pd Pd Pd Pd Pd Sr Pd Pd Pd Pd Pd Sr Pd Pd Pd Pd Pd", "substrate_atoms": 98, "positions_from_the_learned_potential_A": [[1.46, 1.28, 6.94], [4.11, 4.14, 7.05], [0.35, 11.31, 8.77], [5.17, 4.98, 8.87], [2.74, 2.65, 8.28], [4.13, 6.88, 9.82], [1.45, 9.42, 9.88], [1.42, 3.95, 9.94], [4.1, 1.47, 9.97], [2.76, 5.45, 11.33], [2.79, 10.84, 11.29], [0.01, 8.15, 11.31], [1.37, 1.41, 12.62], [4.23, 3.99, 12.67], [4.08, 9.42, 12.71], [1.4, 6.86, 12.77], [0.0, 0.0, 14.08], [5.54, 5.43, 14.08], [2.77, 2.71, 14.08], [4.14, 6.86, 15.39], [1.46, 9.42, 15.45], [1.31, 3.99, 15.48], [4.17, 1.43, 15.54], [2.77, 5.43, 16.85], [2.77, 0.0, 16.85], [0.0, 8.14, 16.85], [1.37, 1.43, 18.16], [4.23, 3.99, 18.22], [4.08, 9.42, 18.25], [1.4, 6.86, 18.31], [0.0, 0.0, 19.62], [0.0, 5.43, 19.62], [2.77, 2.71, 19.62], [4.11, 6.7, 21.0], [1.57, 9.38, 20.7], [1.33, 4.0, 21.06], [4.18, 1.44, 21.11], [2.71, 5.3, 22.68], [2.77, 0.02, 22.42], [0.15, 8.08, 22.08], [1.44, 1.38, 23.88], [4.03, 4.01, 24.28], [4.44, 9.48, 23.5], [1.45, 7.18, 23.78], [0.09, 21.51, 25.08], [4.93, 7.76, 25.26], [2.74, 2.43, 25.66], [1.4, 5.5, 26.4], [2.96, 20.78, 27.12], [1.46, 12.13, 6.94], [4.11, 14.99, 7.05], [0.35, 0.46, 8.77], [5.17, 15.83, 8.87], [2.74, 13.5, 8.28], [4.13, 17.73, 9.82], [1.45, 20.27, 9.88], [1.42, 14.81, 9.94], [4.1, 12.32, 9.97], [2.76, 16.3, 11.33], [2.79, 21.69, 11.29], [0.01, 19.0, 11.31], [1.37, 12.27, 12.62], [4.23, 14.84, 12.67], [4.08, 20.27, 12.71], [1.4, 17.71, 12.77], [0.0, 10.85, 14.08], [5.54, 16.28, 14.08], [2.77, 13.56, 14.08], [4.14, 17.71, 15.39], [1.46, 20.27, 15.45], [1.31, 14.84, 15.48], [4.17, 12.29, 15.54], [2.77, 16.28, 16.85], [2.77, 10.85, 16.85], [0.0, 18.99, 16.85], [1.37, 12.29, 18.16], [4.23, 14.84, 18.22], [4.08, 20.27, 18.25], [1.4, 17.71, 18.31], [0.0, 10.85, 19.62], [0.0, 16.28, 19.62], [2.77, 13.56, 19.62], [4.12, 17.75, 20.89], [1.45, 20.31, 21.01], [1.31, 14.84, 21.03], [4.22, 12.28, 21.08], [2.63, 16.42, 22.37], [2.84, 10.7, 22.21], [0.0, 18.98, 22.37], [1.63, 11.85, 23.87], [4.28, 15.07, 23.54], [4.04, 20.18, 23.78], [1.28, 17.76, 23.95], [1.97, 10.44, 25.96], [4.98, 16.64, 25.3], [3.06, 13.51, 24.83], [1.69, 14.98, 26.18], [4.77, 12.07, 25.7], [4.7, 1.24, 38.96], [1.92, 3.41, 39.14], [1.92, 1.24, 37.6], [3.31, 3.41, 36.83], [0.53, 3.41, 36.83], [4.69, 1.24, 36.01], [1.92, 1.25, 34.5], [4.69, 3.41, 34.51], [4.69, 1.24, 32.98], [0.54, 3.41, 32.2], [3.31, 3.41, 32.2], [1.97, 1.21, 31.47], [4.79, 1.76, 29.96], [1.92, 3.26, 29.86], [1.99, 1.17, 28.05], [3.51, 3.5, 27.7], [0.7, 3.33, 27.22], [4.58, 1.15, 26.95], [4.7, 5.58, 38.96], [1.92, 7.75, 39.14], [1.92, 5.58, 37.6], [3.31, 7.75, 36.83], [0.53, 7.75, 36.83], [4.69, 5.58, 36.01], [1.92, 5.59, 34.5], [4.69, 7.75, 34.51], [4.69, 5.58, 32.98], [0.54, 7.75, 32.2], [3.31, 7.75, 32.2], [1.95, 5.56, 31.4], [4.75, 5.77, 29.85], [1.95, 7.79, 29.91], [1.99, 5.54, 28.65], [3.31, 7.66, 27.44], [0.55, 7.62, 27.44], [4.45, 5.56, 26.19], [4.7, 9.92, 38.96], [1.92, 12.09, 39.14], [1.92, 9.92, 37.6], [3.31, 12.09, 36.83], [0.53, 12.09, 36.83], [4.69, 9.92, 36.01], [1.92, 9.93, 34.5], [4.69, 12.09, 34.51], [4.69, 9.92, 32.98], [0.54, 12.09, 32.2], [3.31, 12.09, 32.2], [1.92, 9.91, 31.47], [4.69, 9.91, 29.86], [1.94, 12.02, 29.93], [1.91, 9.83, 28.31], [3.24, 12.13, 27.6], [0.53, 12.04, 27.73], [4.65, 9.81, 26.7], [4.7, 14.27, 38.96], [1.92, 16.43, 39.14], [1.92, 14.26, 37.6], [3.31, 16.43, 36.83], [0.53, 16.43, 36.83], [4.69, 14.26, 36.01], [1.92, 14.27, 34.5], [4.69, 16.43, 34.51], [4.69, 14.26, 32.98], [0.54, 16.43, 32.2], [3.31, 16.43, 32.2], [1.9, 14.27, 31.35], [4.66, 14.2, 29.88], [1.99, 16.5, 29.86], [1.86, 14.28, 28.48], [3.27, 16.48, 27.34], [0.47, 16.77, 27.56], [4.84, 14.38, 26.71], [4.7, 18.61, 38.96], [1.92, 20.77, 39.14], [1.92, 18.6, 37.6], [3.31, 20.77, 36.83], [0.53, 20.77, 36.83], [4.69, 18.6, 36.01], [1.92, 18.61, 34.5], [4.69, 20.77, 34.51], [4.69, 18.6, 32.98], [0.54, 20.77, 32.2], [3.31, 20.77, 32.2], [1.98, 18.65, 31.37], [4.81, 18.17, 29.94], [1.43, 20.87, 29.85], [2.16, 18.74, 28.4], [4.06, 20.82, 29.33], [0.49, 20.63, 27.37], [4.39, 18.74, 26.53]], "relaxed_positions_A": [[1.46, 1.28, 6.94], [4.11, 4.14, 7.05], [0.35, 11.31, 8.77], [5.17, 4.98, 8.87], [2.74, 2.65, 8.28], [4.13, 6.88, 9.82], [1.45, 9.42, 9.88], [1.42, 3.95, 9.94], [4.1, 1.47, 9.97], [2.76, 5.45, 11.33], [2.79, 10.84, 11.29], [0.01, 8.15, 11.31], [1.37, 1.41, 12.62], [4.23, 3.99, 12.67], [4.08, 9.42, 12.71], [1.4, 6.86, 12.77], [0.0, 0.0, 14.08], [5.54, 5.43, 14.08], [2.77, 2.71, 14.08], [4.14, 6.86, 15.39], [1.46, 9.42, 15.45], [1.31, 3.99, 15.48], [4.17, 1.43, 15.54], [2.77, 5.43, 16.85], [2.77, 0.0, 16.85], [0.0, 8.14, 16.85], [1.37, 1.43, 18.16], [4.23, 3.99, 18.22], [4.08, 9.42, 18.25], [1.4, 6.86, 18.31], [0.0, 0.0, 19.62], [0.0, 5.43, 19.62], [2.77, 2.71, 19.62], [4.11, 6.71, 21.0], [1.58, 9.39, 20.7], [1.32, 3.99, 21.06], [4.19, 1.43, 21.12], [2.72, 5.28, 22.67], [2.77, 0.01, 22.43], [0.16, 8.08, 22.09], [1.45, 1.4, 23.86], [4.02, 4.01, 24.29], [4.45, 9.49, 23.52], [1.45, 7.16, 23.79], [0.14, 21.57, 25.12], [4.93, 7.76, 25.29], [2.82, 2.36, 25.65], [1.37, 5.47, 26.38], [2.9, 20.74, 27.24], [1.46, 12.13, 6.94], [4.11, 14.99, 7.05], [0.35, 0.46, 8.77], [5.17, 15.83, 8.87], [2.74, 13.5, 8.28], [4.13, 17.73, 9.82], [1.45, 20.27, 9.88], [1.42, 14.81, 9.94], [4.1, 12.32, 9.97], [2.76, 16.3, 11.33], [2.79, 21.69, 11.29], [0.01, 19.0, 11.31], [1.37, 12.27, 12.62], [4.23, 14.84, 12.67], [4.08, 20.27, 12.71], [1.4, 17.71, 12.77], [0.0, 10.85, 14.08], [5.54, 16.28, 14.08], [2.77, 13.56, 14.08], [4.14, 17.71, 15.39], [1.46, 20.27, 15.45], [1.31, 14.84, 15.48], [4.17, 12.29, 15.54], [2.77, 16.28, 16.85], [2.77, 10.85, 16.85], [0.0, 18.99, 16.85], [1.37, 12.29, 18.16], [4.23, 14.84, 18.22], [4.08, 20.27, 18.25], [1.4, 17.71, 18.31], [0.0, 10.85, 19.62], [0.0, 16.28, 19.62], [2.77, 13.56, 19.62], [4.12, 17.75, 20.88], [1.46, 20.3, 21.0], [1.3, 14.83, 21.03], [4.22, 12.29, 21.08], [2.66, 16.39, 22.36], [2.85, 10.7, 22.23], [0.01, 18.98, 22.36], [1.64, 11.86, 23.89], [4.26, 15.02, 23.58], [4.08, 20.2, 23.83], [1.31, 17.76, 23.91], [1.82, 10.43, 26.01], [5.0, 16.65, 25.25], [3.02, 13.51, 24.98], [1.64, 15.13, 26.16], [4.81, 12.1, 25.73], [4.7, 1.26, 38.98], [1.93, 3.43, 39.16], [1.93, 1.26, 37.62], [3.32, 3.43, 36.84], [0.54, 3.43, 36.85], [4.7, 1.25, 36.02], [1.93, 1.26, 34.52], [4.7, 3.43, 34.52], [4.7, 1.25, 32.99], [0.54, 3.42, 32.22], [3.31, 3.42, 32.22], [1.95, 1.23, 31.51], [4.72, 1.8, 30.0], [1.85, 3.25, 29.84], [1.87, 1.15, 27.92], [3.45, 3.43, 27.7], [0.6, 3.35, 27.24], [4.57, 1.05, 27.04], [4.7, 5.6, 38.98], [1.93, 7.77, 39.16], [1.93, 5.6, 37.62], [3.32, 7.77, 36.84], [0.54, 7.77, 36.85], [4.7, 5.6, 36.02], [1.93, 5.6, 34.52], [4.7, 7.77, 34.52], [4.7, 5.6, 32.99], [0.54, 7.76, 32.22], [3.31, 7.77, 32.22], [1.97, 5.56, 31.41], [4.8, 5.79, 29.86], [1.96, 7.77, 29.92], [2.05, 5.53, 28.62], [3.42, 7.7, 27.56], [0.69, 7.63, 27.41], [4.35, 5.59, 26.23], [4.7, 9.94, 38.98], [1.93, 12.11, 39.16], [1.93, 9.94, 37.62], [3.32, 12.11, 36.84], [0.54, 12.11, 36.85], [4.7, 9.94, 36.02], [1.93, 9.95, 34.52], [4.7, 12.11, 34.52], [4.7, 9.94, 32.99], [0.54, 12.1, 32.22], [3.31, 12.11, 32.22], [1.93, 9.93, 31.44], [4.71, 9.92, 29.87], [1.99, 12.08, 29.93], [1.96, 9.86, 28.38], [3.18, 12.17, 27.51], [0.49, 12.05, 27.81], [4.71, 9.83, 26.71], [4.7, 14.28, 38.98], [1.93, 16.45, 39.16], [1.93, 14.28, 37.62], [3.32, 16.45, 36.84], [0.54, 16.45, 36.85], [4.7, 14.28, 36.02], [1.93, 14.29, 34.52], [4.7, 16.45, 34.52], [4.7, 14.28, 32.99], [0.54, 16.45, 32.22], [3.31, 16.45, 32.22], [1.9, 14.29, 31.39], [4.65, 14.22, 29.91], [1.98, 16.49, 29.86], [1.84, 14.32, 28.43], [3.27, 16.49, 27.37], [0.43, 16.98, 27.51], [4.88, 14.42, 26.77], [4.7, 18.62, 38.98], [1.93, 20.79, 39.16], [1.93, 18.62, 37.62], [3.32, 20.79, 36.84], [0.54, 20.79, 36.85], [4.7, 18.62, 36.02], [1.93, 18.63, 34.52], [4.7, 20.79, 34.52], [4.7, 18.62, 32.99], [0.54, 20.79, 32.22], [3.31, 20.79, 32.22], [2.0, 18.67, 31.38], [4.84, 18.16, 29.97], [1.38, 20.94, 29.83], [2.23, 18.75, 28.53], [4.08, 20.83, 29.43], [0.42, 20.42, 27.31], [4.14, 18.72, 26.27]], "largest_force_eV_per_A": 0.048}, "notes_on_the_results": {"warnings": ["ZnAl₂Se₄'s bare levels, and so the dipole, are those of its partly filled plane, and may be far from a real surface's. So may the line-up, where the crystals hardly bond.", "The joined cell has rearranged, moving an atom of Se in ZnAl₂Se₄ by 2.8 Å and an atom of Pd in SrPd₅ by 2.0 Å, and another search could end elsewhere.", "The crystals have begun to react or mix, and the values include that. These atoms have lost at least half of their shortest bonds to their own crystal, and are bonded to the other: 1 Al of ZnAl₂Se₄ (from Se to Pd), 1 Se of ZnAl₂Se₄ (from Al to Pd) and 1 Se of ZnAl₂Se₄ (from Zn to Pd)."]}, "run_times": ["structure search with the learned potential PET-MAD and D3 (188 atoms): 514 s on 16 vCPUs (AMD EPYC).", "r²SCAN+rVV10 potentials and edges of a bulk crystal in our DFT code (7 atoms): 7 s on 16 vCPUs (AMD EPYC).", "HSE06 band edges of a bulk crystal in our DFT code (7 atoms): 12 s on 16 vCPUs (AMD EPYC).", "r²SCAN+rVV10 relaxation of a slab in our DFT code, 5 runs (90 to 188 atoms): 123 to 4,088 s each on 16 vCPUs (AMD EPYC, Intel Xeon).", "r²SCAN+rVV10 single point of a slab in our DFT code, 2 runs (188 atoms): 455 to 480 s each on 60 vCPUs (Intel Xeon).", "r²SCAN+rVV10 single point of a slab in our DFT code, 3 runs (90 to 98 atoms): 77 to 244 s each on 16 vCPUs (AMD EPYC, Intel Xeon)."]}